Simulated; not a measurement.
{"material": "Pm-3m Pd₃Sn(100) on I-42m Cu₂WS₄(001)", "family": "metals on semiconductors and insulators", "design": {"substrate": "Cu2WS4", "film": "Pd3Sn", "fit": 1}, "method": "One abrupt interface between two stoichiometric slabs in vacuum, at 0 K, with the film strained to the substrate. Indices are on the axes of each space group's standard setting. Each crystal was relaxed beforehand in r²SCAN+rVV10 in VASP. The learned potential PET-MAD ranked its faces and endings, and with D3 chose the arrangement, and but for magnetic metals and some other magnets set the film's thinning and inner displacements and each slab's far face, which DFT holds as they are. r²SCAN+rVV10 in our DFT code (PAW, 480 eV, dipole correction) relaxed up to 6 Å on each side of the interface, and the same atoms of each slab alone, for up to three pairs of endings. The values are those of the pair with the highest work of separation less the cost of its two cuts, which is the potential's less what the bare slabs gain in DFT. Band edges are those of the unstrained bulk crystals in HSE06, plus any spin–orbit shift from r²SCAN in VASP, lined up by the atoms' potentials in each slab's middle, and followed to the interface along any field there.", "check_against_measurements": {"summary": "The barriers were compared with published measurements on 249 pairs, whatever face was measured and with a pair's two barriers related by its measured gap, and were 0.45 eV off for electrons and 0.53 for holes (root mean square), with the largest misses on wide gaps. Their differences between two substrates under one metal beat predicting none, though for electrons only narrowly without the gaps of over 5 eV, but those between two metals on one substrate didn't: they were 0.44 eV off against 0.38, though 70% of those measured at 0.2 eV or more had the right sign. The works were compared with those of 62 pairs, mostly from liquid drops on ceramics or glass and then raised by 28% (the median by which the solid metals' calculated surface energies exceed their liquids' measured surface tensions), and were 0.76 J/m² too high on average, most of all on nitrides, SiC and diamond, and their differences were worse than predicting none (1.04 against 0.54 J/m²). The dipole is unchecked. Where two metals' barriers were calculated to differ by 0.65 eV or more, the measured difference was typically a third of that, so a ranking of metals is the calculation's, and may not hold in real contacts. The 25 electron barriers that were calculated at 0.6 eV or less, with 1.5 eV or more for holes, were 0.5 eV too low on average. About a fifth of the library was added after this comparison: most of its magnets, ordered alloys and semimetals, every crystal of over 24 atoms, and those with Pr, Nd or a noble gas. Eleven electron barriers with those metals, seven of them Cr's, were then 0.77 eV off, or 0.43 without Cr on BN, which was 2.2 eV too low. Three more were stopped unfinished.", "properties": {"electron barrier": {"bar": "missed, with an error in a change of substrate of 0.63 eV, against a bar of 0.40 and 1.31 for predicting no change", "least_change_taken_as_resolved": "0.65 eV"}, "hole barrier": {"bar": "missed, with an error in a change of substrate of 0.80 eV, against a bar of 0.40 and 1.71 for predicting no change", "least_change_taken_as_resolved": "0.8 eV"}}, "failed": {"a barrier's change between two metals on one substrate": "an error of 0.44 eV, against a bar of 0.40 and 0.38 for predicting no change", "work of separation": "an error in a change of 1.04 J/m², against a bar of 0.45 and 0.54 for predicting no change"}}, "known_limit": "Against measurements of liquid metals on crystals with a gap, this method's works of separation did worse than predicting no change. They are those of ideal, clean faces, and can be many times the measured ones, above all on diamond, SiC and nitrides. Our DFT code often warns that a k-mesh, which is shifted off Γ, lacks the crystal's symmetry. For 107 bulk crystals with that warning, the HSE06 gaps were within 0.1 eV of VASP's. Its effect on the slabs is untested.", "warnings": ["Nothing tests how far the two crystals would react in time, or whether this interface could be grown. Other faces, endings or oxygen contents can give very different values."], "substrate": {"formula": "Cu2WS4", "space_group": "I-42m", "lattice_lengths_A": [5.397, 5.397, 10.104], "face": "(001)", "cells_in_the_ending": 1, "outer_planes_before_relaxing": "S₂, Cu₂W at 1.3 Å, S₂ at 2.6 Å", "on_the_relaxed_bare_face": "each element's outermost atom lies at a depth of 0.0 Å for S, 1.3 Å for W and 1.3 Å for Cu", "hse06_gap_eV": 2.3, "r2scan_rvv10_gap_without_spin_orbit_coupling_eV": 1.61, "spin_orbit_coupling_included": true, "bare_ionisation_energy_eV": 6.32, "bare_electron_affinity_eV": 4.02}, "film": {"formula": "Pd3Sn", "space_group": "Pm-3m", "lattice_lengths_A": [3.993, 3.993, 3.993], "face": "(100)", "cells_in_the_ending": 1, "outer_planes_before_relaxing": "Pd₂, PdSn at 2.0 Å", "on_the_relaxed_bare_face": "each element's outermost atom lies at a depth of 0.0 Å for Pd and 2.2 Å for Sn", "note": "The lattice lengths are the unstrained crystal's, and the bare levels the strained film's.", "bare_work_function_eV": 4.96}, "fit": "2 cells of Pd₃Sn(100) on 1 of Cu₂WS₄(001), with [01-1] along [100], in 29.1 Å² and 52 atoms; the film is strained by −4.4% and −4.4% in the plane and +4.8% along its normal", "values": {"electron_barrier_eV": 0.73, "hole_barrier_eV": 1.57, "work_of_separation_J_per_m2": 1.55, "shortest_distance_across_A": 2.46, "interface_dipole_eV": 0.21}, "standard_errors": {}, "definitions": {"electron_barrier_eV": "The substrate's conduction edge less the Fermi level.", "hole_barrier_eV": "The Fermi level less the substrate's valence edge.", "work_of_separation_J_per_m2": "The energy to part the interface into two relaxed slabs, with the film still strained.", "shortest_distance_across_A": "The shortest distance between an atom of the substrate and one of the film.", "interface_dipole_eV": "How far joining raises the film's levels against the substrate's, from where a common vacuum level puts them."}, "search": ["the learned potential PET-MAD, with D3's dispersion, relaxed 32 placings of 2 pairs of endings, and has a work of separation of 1.69 J/m² for this one", "Cu₂WS₄ ends, before relaxing and in one cell of its face, in S₂, Cu₂W at 1.3 Å, S₂ at 2.6 Å", "Pd₃Sn ends, before relaxing and in one cell of its face, in Pd₂, PdSn at 2.0 Å"], "other_endings": ["in the same DFT with Pd₃Sn ending in PdSn, Pd₂ at 2.0 Å, which ranks 0.56 J/m² behind: electron barrier 0.66 eV, hole barrier 1.65 eV, dipole −0.41 eV and work of separation 0.98 J/m², with a bare work function of 4.26 eV for Pd₃Sn and Pd–S nearest across (its joined cell's furthest atom, of Pd, moved 0.17 Å)"], "bonding": "shortest distance across 2.46 Å (Pd–S, the film's atom first); contacts within 1.17 times their covalent radii and 0.7 Å of both atoms' shortest: Pd–S 27.5 per nm² at 2.46–2.57 Å, Pd–W 3.4 per nm² at 2.83 Å, Pd–Cu 6.9 per nm² at 2.95–2.96 Å", "structure": {"cell_A": [[5.397, 0.0, 0.0], [0.0, 5.397, 0.0], [0.0, 0.0, 43.2]], "symbols": "S S Cu Cu W S S S S Cu Cu W S S S S Cu Cu W S S S S Cu Cu W S S Pd Sn Pd Pd Pd Sn Pd Pd Pd Sn Pd Pd Pd Sn Pd Pd Pd Sn Pd Pd Pd Sn Pd Pd", "substrate_atoms": 28, "positions_from_the_learned_potential_A": [[3.99, 3.99, 6.69], [1.41, 1.41, 6.69], [0.0, 2.69, 7.99], [2.7, 0.0, 7.99], [2.7, 2.7, 7.97], [1.41, 3.98, 9.27], [3.98, 1.41, 9.27], [1.29, 1.29, 11.8], [4.11, 4.11, 11.8], [2.7, 0.0, 13.09], [0.0, 2.7, 13.09], [0.0, 0.0, 13.09], [4.11, 1.29, 14.38], [1.29, 4.11, 14.38], [3.99, 3.99, 16.86], [1.41, 1.41, 16.86], [0.0, 2.7, 18.14], [2.7, 0.0, 18.14], [2.7, 2.7, 18.14], [1.41, 3.99, 19.43], [3.99, 1.41, 19.43], [1.28, 1.28, 21.88], [4.13, 4.13, 21.88], [2.7, 0.0, 23.06], [0.01, 2.7, 23.07], [0.0, 0.01, 23.21], [4.03, 1.38, 24.42], [1.38, 4.03, 24.43], [1.47, 3.96, 36.51], [1.47, 1.26, 36.49], [2.81, 5.31, 34.44], [0.12, 5.31, 34.44], [1.46, 3.96, 32.36], [1.46, 1.26, 32.34], [2.81, 5.31, 30.27], [0.11, 5.31, 30.29], [1.43, 3.99, 28.19], [1.48, 1.28, 28.18], [2.77, 5.37, 26.08], [0.07, 5.26, 26.08], [4.17, 1.26, 36.51], [4.17, 3.96, 36.49], [0.12, 2.61, 34.44], [2.81, 2.61, 34.44], [4.16, 1.26, 32.36], [4.16, 3.96, 32.34], [0.11, 2.61, 30.27], [2.81, 2.62, 30.26], [4.19, 1.23, 28.2], [4.15, 3.95, 28.19], [0.15, 2.56, 26.07], [2.84, 2.67, 26.17]], "relaxed_positions_A": [[3.99, 3.99, 6.69], [1.41, 1.41, 6.69], [0.0, 2.69, 7.99], [2.7, 0.0, 7.99], [2.7, 2.7, 7.97], [1.41, 3.98, 9.27], [3.98, 1.41, 9.27], [1.29, 1.29, 11.8], [4.11, 4.11, 11.8], [2.7, 0.0, 13.09], [0.0, 2.7, 13.09], [0.0, 0.0, 13.09], [4.11, 1.29, 14.38], [1.29, 4.11, 14.38], [3.99, 3.99, 16.86], [1.41, 1.41, 16.86], [0.0, 2.7, 18.14], [2.7, 0.0, 18.14], [2.7, 2.7, 18.14], [1.41, 3.99, 19.43], [3.99, 1.41, 19.43], [1.33, 1.25, 21.88], [4.14, 4.07, 21.89], [2.73, -0.02, 23.1], [0.05, 2.65, 23.09], [0.04, -0.04, 23.2], [4.09, 1.31, 24.48], [1.4, 3.99, 24.47], [1.44, 3.99, 36.55], [1.44, 1.29, 36.52], [2.79, 5.34, 34.48], [0.09, 5.34, 34.48], [1.43, 3.99, 32.39], [1.44, 1.29, 32.37], [2.8, 5.32, 30.29], [0.11, 5.36, 30.29], [1.4, 4.02, 28.12], [1.46, 1.32, 28.28], [2.49, 5.64, 26.02], [-0.2, 5.05, 26.01], [4.14, 1.29, 36.55], [4.14, 3.99, 36.52], [0.09, 2.64, 34.48], [2.79, 2.64, 34.48], [4.13, 1.29, 32.39], [4.13, 3.99, 32.37], [0.07, 2.66, 30.29], [2.77, 2.62, 30.27], [4.16, 1.27, 28.12], [4.13, 3.99, 28.3], [0.37, 2.35, 26.02], [3.06, 2.94, 26.12]], "largest_force_eV_per_A": 0.037}, "run_times": ["structure search with the learned potential PET-MAD and D3 (52 atoms): 125 s on 16 vCPUs (AMD EPYC).", "r²SCAN+rVV10 potentials and edges of a bulk crystal in our DFT code (7 atoms): 9 s on 16 vCPUs (AMD EPYC).", "HSE06 band edges of a bulk crystal in our DFT code (7 atoms): 12 s on 16 vCPUs (AMD EPYC).", "r²SCAN+rVV10 relaxation of a slab in our DFT code, 5 runs (24 to 52 atoms): 22 to 233 s each on 16 vCPUs (AMD EPYC, Intel Xeon).", "r²SCAN+rVV10 single point of a slab in our DFT code, 5 runs (24 to 52 atoms): 23 to 191 s each on 16 vCPUs (AMD EPYC, Intel Xeon)."]}